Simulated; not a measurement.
{"property": "local vibrational modes of a defect", "host": "orthorhombic Si₂N₂O", "formula": "Si2N2O", "defect": "Al on a site of Si", "symbol": "Al_Si", "charge": "-1", "space_group_of_the_host": "Cmc2_1", "series": ["Local modes of an atom on a site of Si in orthorhombic Si₂N₂O", "Local modes of Al_Si in orthorhombic Si₂N₂O, by charge", "Local modes of Al_Si(-1) across hosts"], "method": "Every value is calculated by DFT, and not measured, in the plane-wave PAW program VASP 6.6.1, and is in the meta-GGA r²SCAN unless it's under another method's name. The cell has 80 sites, on the lattice of r²SCAN in our DFT code, with one mean-value k-point, a cutoff of 500 eV and the PAW files Al, N_GW_new, O_GW_new and Si. Its charge has a uniform background, and its forces no correction for that. Each run began with a rough one in PBEsol, from neutral atoms, whose mismatch in charge can set off a BRMIX warning there. The form and spin that it starts from were the lowest at this charge in HSE06, in a search of many sites, shapes and spins in our DFT code, on an earlier build, in which this charge is stable for some Fermi levels. That leaves out states whose carrier spreads into the host's bands. Such a search misses a lower form in about 4% of cases. r²SCAN relaxed that start, and moved the light atom (Al#1) by ±0.02 Å along three axes. The other force constants began as the perfect supercell's in r²SCAN, with guessed springs for new bonds. Those that a local mode needs were then calculated, by further moves along it, until at least 95% of it lay along calculated moves. That analysis is by our own code. To compare methods, the screened hybrid HSE06 and the GGAs PBEsol and RPBE were each set to relax the defect in that cell, and to move one light atom there along its stiffest axis. All keep that one lattice. Each method's own would change its values. There is no dispersion term, spin–orbit coupling, temperature or zero-point expansion of the lattice.", "lab_check": "For modes of heavier atoms, r²SCAN passed a check against 45 measured lines in semiconductors, with none in an oxide. It found no mode for one. Its harmonic values of the rest were 2.0% off on average and 9% at worst, and its changes between defects in one host were 8% off, with the right sign in 269 of the 270 that were over 3%. HSE06 was about 2% off, and PBEsol and RPBE 3 to 4% too low. Over both H and heavier atoms, 45 isotope shifts were 4.6% off. Most of the measured lines were read in abstracts, reviews and tables, and no mode in a gap of the host's bands was among them.", "known_error": "In 95 defects in oxides, nitrides and other crystals with wide gaps, a cell of about twice this size changed local modes by 0.5% on average and 2.6% at most, but for one that relaxed otherwise. A 2×2×2 k-mesh changed those of about 120 defects by 0.2% on average and 3% at most. Harder PAW files at 950 eV changed 115 defects' modes by 0.5% on average and 7% at most. Moving every atom changed three defects' by at most 0.2%. A mode near a band's edge can count as local in one cell and not in another, and one can be missed if it's weakly localised, above all in a gap, or if it lies mostly on a displaced neighbour. Under 1,000 cm⁻¹ HSE06's values, which come from its forces, are now and then rough. ", "definitions": "A local mode here lies outside the perfect crystal's phonon bands (over 1% above their top, or in a gap and 2.5% clear of them), and has at least 30% of its kinetic energy on the light atoms and their neighbours. The defect's other atoms may have modes of their own, which are given apart, and only where they were calculated and lie over 2% above the bands. The point group is that of the atoms within about 3 Å of the defect, to 0.05 Å. Modes that it makes degenerate are given as one, at their mean, since the cell's shape and its k-points can split them, and can lower the point group too. Wavenumbers are harmonic unless they're called anharmonic, and are for each element's commonest isotope. Whether a mode shows in infrared absorption or Raman scattering isn't calculated. A light atom's force constants and own wavenumbers are with every other atom held, along its three principal axes, and aren't lines of a spectrum. Its quartiles are those of the wavenumbers among which its kinetic energy along that axis is shared once all atoms move. Inside the host's bands these are rough, since they rest mostly on the perfect crystal's force constants, and are no sharp lines. A small v is a vacancy.", "structure_in_r²SCAN": {"shape": "One Al lies on a 4-fold site of Si, with 1 O at 1.72 Å and 3 N at 1.83 to 1.84 Å.", "point_group": "C1", "atoms_Å": {"Al#1": "0.000 0.000 0.000", "O#2": "1.636 0.412 0.321", "N#3": "-0.394 -0.175 -1.776", "N#4": "-1.086 1.249 0.780", "N#5": "-0.371 -1.627 0.772"}, "largest_force_left_eV/Å": 0.003}, "electrons_in_r²SCAN": {"net_spin_μB": 0, "least_gap_within_one_spin_at_the_k_point_eV": 6.08, "energies_of_other_net_spins_above_it_unrelaxed_eV": {"2 μB": 6.1}}, "top_of_the_host's_phonon_bands_in_r²SCAN": "1209 cm⁻¹, from the force constants of a perfect cell of 160 sites. Those lack the long-range field of the longest longitudinal optical waves, which may lie higher, or in a gap. Without that field a gap among the optical bands can also close, and a mode in it then isn't listed.", "local_modes": "In r²SCAN none was found about Al#1, whose motion is shared among the host's own modes, or only weakly localised.", "light_atoms_in_r²SCAN": [{"atom": "Al#1", "neighbours_Å": {"O#2": 1.717, "N#3": 1.827, "N#4": 1.83, "N#5": 1.839}, "principal_axes": [{"axis": "-0.88 -0.19 -0.44", "force_constant_eV/Å²": 32.3, "own_wavenumber_cm⁻¹": 571, "quartiles_cm⁻¹": [300, 520, 670]}, {"axis": "-0.48 0.45 0.75", "force_constant_eV/Å²": 27.2, "own_wavenumber_cm⁻¹": 523, "quartiles_cm⁻¹": [320, 430, 640]}, {"axis": "-0.06 -0.87 0.49", "force_constant_eV/Å²": 25.1, "own_wavenumber_cm⁻¹": 503, "quartiles_cm⁻¹": [320, 410, 640]}]}], "own_wavenumber_of_Al#1_along_its_stiffest_axis": {"by_method_cm⁻¹": {"r²SCAN": 571, "HSE06": 569, "PBEsol": 558, "RPBE": 551}, "methods'_range_as_%_of_their_mean": 3.4}, "bonds_by_method_Å": {"Al#1–O#2": {"r²SCAN": 1.717, "HSE06": 1.715, "PBEsol": 1.724, "RPBE": 1.733}}, "host_crystal": {"primitive_cell_Å": ["0.0000 0.0000 4.8559", "4.4423 2.7505 0.0000", "-4.4423 2.7505 0.0000"], "supercell_matrices": {"80 sites": [[0, 2, 0], [1, -1, -2], [-2, 1, 0]]}}, "run_times": ["r²SCAN relaxation, force constants and local modes, in VASP, in the small cell (80 atoms): 2,249 s on 16 vCPUs (Intel Xeon).", "HSE06 relaxation and displacements, in VASP, in the small cell (80 atoms): 908 s on 32 vCPUs (AMD EPYC).", "PBEsol relaxation and displacements, in VASP, in the small cell (80 atoms): 179 s on 16 vCPUs (AMD EPYC).", "RPBE relaxation and displacements, in VASP, in the small cell (80 atoms): 344 s on 16 vCPUs (AMD EPYC).", "r²SCAN single point at another spin, in VASP, in the small cell (80 atoms): 108 s on 16 vCPUs (AMD EPYC)."]}